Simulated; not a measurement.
{"property": "nucleation of a metal on a surface: a small cluster, flat against heaped", "metal": "W", "atoms": 6, "substrate": "fluorinated α-Al₂O₃(0001), with 15.3 bridging F per nm²", "series": ["W clusters on fluorinated α-Al₂O₃(0001), with 15.3 bridging F per nm², by the number of atoms", "Clusters of 6 atoms on fluorinated α-Al₂O₃(0001), with 15.3 bridging F per nm², by the metal", "Clusters of 6 W atoms, by the substrate"], "slab": "The slab was cut from the bulk crystal, with 4 Al–O₃–Al layers, of which the lowest is held. Each outer Al and its three O were replaced by three F. Its back has the same ending, which is held too. Its cell has 126 atoms.", "method": "Plane-wave PAW DFT, with a dipole correction, a 2×2 k-mesh and 0.03 eV of Gaussian smearing, from which the energies are extrapolated to none. r²SCAN+rVV10 (cutoff 570 eV) chose the structures. PBEsol (510 eV) and rev-vdW-DF2 (510 eV) relaxed those again wherever they give a value, with no wider search. All are on r²SCAN+rVV10's lattice. HSE06+D3(BJ) (510 eV) gives single points on r²SCAN+rVV10's structures. In the DFT code each final energy had a search for lower electronic states with collinear spins, which doesn't try every magnetic order. There is no spin–orbit, zero-point or thermal term, and no vibrations were calculated. The free atom is in each method's lowest state, which needn't be the real atom's.", "search": "The learned potentials PET-MAD-S v1.6.0 and PET-OMat-S v1.0.0 (with D3) and a third one relaxed 582 random, grown and altered starts, and any that split or came within 4.3 Å of its periodic image was dropped. r²SCAN+rVV10 at 450 eV on a 1×1 k-mesh shifted off Γ began to relax 16 of their low structures, and went on with 7, of which 3 had the full settings. A potential also chose some of the relaxations' steps, but every structure here ends on DFT's own forces (at most 0.06 eV/Å, or 0.08 in the other relaxed methods).", "definitions": "A cluster is heaped if an atom sits on top of others, or stands over 1.2 Å above one and clearly further from the slab, so an upright one counts. Any other is called flat, and can be tilted, puckered or even three-dimensional. Either may be a saddle. One under which a bond of the slab has parted counts apart, as reacted. Reactions, alloying and defects weren't searched for. But for their difference, the energies are of the lower of flat and heaped, and a positive binding is a gain.", "known_errors": "This method missed our own marks against measurements. In r²SCAN+rVV10, dimers' binding on metals had a median error of 47% (0.09 eV; always guessing the measured median gives 34%), too strong in 6 of 14, with the right sign in 10 of 11 changes over 0.1 eV. Lone atoms' binding, nearly all on metals, had a median error of 26% (0.53 eV; always guessing the measured median gives 15%), too strong in 21 of 26, with the right sign in 48 of 62 changes over 0.1 eV. Whether the flat cluster of six is the lower gave the observed wetting in 50 of 59 pairs, and wrongly said 'wets' in 9 and 'does not wet' in 0, while guessing that metals alone are wetted gets 50. No nitride, silica or passivated face was among these. A search of twice the effort from another seed, on 25 random pairs of this sort, ended over 0.1 eV lower for 8 of 129 structures and as much higher for 1 (by at most 1.2 eV, or 11% of that one's binding against free atoms). It found 6 forms that the first hadn't, and missed 3. With a denser mesh (and a metal one layer thicker) or a wider sheet, the binding per atom of 12 clusters of four against free atoms moved by at most 0.09 eV (2%). Heaped less flat moved by at most 0.11 eV (10% of its mean size), but for one case whose new search missed the lowest heap, by 2.0 eV.", "doubts": ["Some of these results are doubtful; see the notes after them."], "energies_eV": {"binding per atom, against lone adatoms": {"r²SCAN+rVV10": 4.15, "PBEsol": 5.2, "rev-vdW-DF2": 4.85, "HSE06+D3(BJ)": 3.77}, "binding of the last atom, against a lone adatom": {"r²SCAN+rVV10": 5.75, "PBEsol": 6.8, "rev-vdW-DF2": 6.29}, "energy per atom over the bulk metal": {"r²SCAN+rVV10": 4.04, "PBEsol": 3.93, "rev-vdW-DF2": 3.73}, "binding per atom, against free atoms": {"r²SCAN+rVV10": 4.31, "PBEsol": 5.21, "rev-vdW-DF2": 5.0, "HSE06+D3(BJ)": 4.1}, "binding against two clusters, of 4 and 2 atoms": {"r²SCAN+rVV10": 7.88, "PBEsol": 8.42, "rev-vdW-DF2": 7.61, "HSE06+D3(BJ)": 7.49}, "binding against two clusters, of 3 and 3 atoms": {"r²SCAN+rVV10": 8.67, "PBEsol": 8.71, "rev-vdW-DF2": 7.73}}, "agreement_on_the_sign": {"binding per atom, against lone adatoms": "all 4 methods agree"}, "forms_not_found": {"flat": "Of the flat structures that r²SCAN+rVV10 followed, 2 became heaped."}, "reacted_over_the_lowest_intact_in_r²SCAN+rVV10_eV": -0.93, "structures_in_r²SCAN+rVV10": {"surface_cell_ang": [[12.58, 0.0], [-6.29, 10.89]], "heaped": {"shape": "three-dimensional", "raised_atoms": 5, "distances_between_neighbours_ang": [2.36, 2.37, 2.37, 2.39, 2.39, 2.41, 2.42, 2.5, 2.5, 2.8, 2.81, 2.92], "each_atom's_nearest_in_the_slab_ang": ["F 4.16", "F 3.78", "F 5.09", "F 5.70", "F 4.07", "F 2.35"], "heights_over_the_clean_slab's_highest_atom_but_H_ang": [4.01, 3.58, 4.93, 5.64, 3.87, 2.34], "largest_move_of_a_slab_atom_but_H_ang": 0.06, "bader_charge_e": 0.09, "atoms'_Hirshfeld_moments_muB": [0.2, 0.7, 0.2, 0.1, 0.7, 0.1], "moment_of_the_cell_muB": 2.0, "highest_filled_and_lowest_empty_level_on_the_mesh_from_the_vacuum_eV": [-3.33, -2.83], "binding_within_the_cluster_lifted_off_and_frozen_eV": 25.05, "binding_of_that_frozen_cluster_to_the_slab_eV": 0.83, "distance_to_its_periodic_image_ang": 9.1, "atoms_from_its_middle_ang": ["W 0.37 1.72 -0.06", "W 1.72 -0.19 -0.48", "W -1.46 0.45 0.87", "W 0.60 -0.54 1.58", "W -0.82 -1.59 -0.19", "W -0.42 0.15 -1.72"], "nearest_slab_atoms_ang": ["F -0.27 -0.17 -4.04", "F -1.71 1.84 -4.08", "F -2.75 -0.40 -4.09"]}, "reacted": {"shape": "three-dimensional", "distances_between_neighbours_ang": [2.32, 2.41, 2.41, 2.42, 2.43, 2.45, 2.46, 2.47, 2.5, 2.69, 2.81, 2.83], "each_atom's_nearest_in_the_slab_ang": ["F 4.64", "Al 2.67", "F 2.20, F 2.42", "F 3.78", "F 2.26", "F 4.30"], "heights_over_the_clean_slab's_highest_atom_but_H_ang": [4.71, 3.54, 2.03, 3.77, 2.27, 4.37], "slab_bonds_parted": {"Al–Al": 1, "Al–O": 3}, "largest_move_of_a_slab_atom_but_H_ang": 1.77, "bader_charge_e": 0.8, "atoms'_Hirshfeld_moments_muB": [0.0, 0.0, 0.0, 0.0, 0.0, 0.0], "moment_of_the_cell_muB": 0.0, "highest_filled_and_lowest_empty_level_on_the_mesh_from_the_vacuum_eV": [-3.73, -2.94], "distance_to_its_periodic_image_ang": 9.6, "atoms_from_its_middle_ang": ["W -0.59 1.03 1.26", "W 1.58 0.89 0.10", "W 0.23 -1.06 -1.42", "W -1.54 -0.86 0.32", "W -0.44 1.27 -1.18", "W 0.76 -1.26 0.92"], "nearest_slab_atoms_ang": ["F -0.02 -2.41 -3.14", "F -0.84 2.14 -3.23", "F 1.19 -0.26 -3.49", "Al 2.16 0.95 -2.51", "F -1.90 -0.73 -3.44", "F 2.53 -2.28 -3.45", "F 1.74 2.39 -3.42"]}}, "states_in_HSE06+D3(BJ)": {"heaped": {"moment_of_the_cell_muB": 2.0, "highest_filled_and_lowest_empty_level_on_the_mesh_from_the_vacuum_eV": [-3.43, -2.54]}, "clean slab": {"band_edges_from_the_vacuum_on_a_3x3_mesh_through_Gamma_eV": [-10.19, -1.5]}}, "lone_adatom": {"binding_against_the_free_atom_eV": {"r²SCAN+rVV10": 0.17, "PBEsol": 0.01, "rev-vdW-DF2": 0.15, "HSE06+D3(BJ)": 0.33}, "in_r²SCAN+rVV10": {"each_atom's_nearest_in_the_slab_ang": ["F 3.48"], "heights_over_the_clean_slab's_highest_atom_but_H_ang": [2.99], "largest_move_of_a_slab_atom_but_H_ang": 0.0, "bader_charge_e": 0.05, "atoms'_Hirshfeld_moments_muB": [5.9], "moment_of_the_cell_muB": 6.0, "highest_filled_and_lowest_empty_level_on_the_mesh_from_the_vacuum_eV": [-4.28, -1.93]}}, "free_atom's_unpaired_electrons": {"r²SCAN+rVV10": 6.0, "PBEsol": 6.0, "rev-vdW-DF2": 6.0, "HSE06+D3(BJ)": 6.0}, "bulk_metal_cohesive_energy_eV": {"r²SCAN+rVV10": 8.35, "PBEsol": 9.14, "rev-vdW-DF2": 8.73}, "clean_slab_in_r²SCAN+rVV10": {"band_edges_from_the_vacuum_on_a_3x3_mesh_through_Gamma_eV": [-9.32, -1.61]}, "other_runs": "Those of the lone adatom, the clean slab and the other references are in this pair's record of two atoms, and each smaller cluster's in its own.", "notes_on_the_results": {"doubts": ["With 5 and 6 W a reacted structure lies lower in r²SCAN+rVV10, so the intact ones that the energies use are only metastable.", "The program questioned the state or energy of the heaped cluster of 5 in r²SCAN+rVV10 (unconfirmed_state)."]}, "run_times": ["relaxations with a learned potential, and not DFT, 4 runs (132 atoms): 2 to 58 s each on one shared H100.", "search for a cluster's structures on the learned potential PET-MAD-S v1.6.0 (132 atoms): 1,440 s on 8 vCPUs (Intel Xeon).", "search for a cluster's structures on the learned potential PET-OMat-S v1.0.0 (132 atoms): 3,139 s on 8 vCPUs (AMD EPYC).", "r²SCAN+rVV10 points of a first look at a cluster (first steps chosen on PET-MAD-S v1.6.0, corrected to them), in the DFT code, 3 runs (132 atoms): 556 to 862 s each on 8 vCPUs (AMD EPYC 9755).", "r²SCAN+rVV10 points of a first look at a cluster (first steps chosen on PET-OMat-S v1.0.0, corrected to them), in the DFT code, 4 runs (132 atoms): 581 to 1,036 s each on 8 vCPUs (AMD EPYC 9755).", "r²SCAN+rVV10 points of a first look at a cluster, in the DFT code, 9 runs (132 atoms): 406 to 828 s each on 8 vCPUs (AMD EPYC, AMD EPYC 9755, Intel Xeon).", "r²SCAN+rVV10 points that relax a cluster (first steps chosen on PET-MAD-S v1.6.0, corrected to them), in the DFT code (132 atoms): 3,317 s on 8 vCPUs (AMD EPYC 9755).", "r²SCAN+rVV10 points that relax a cluster, in the DFT code, 5 runs (132 atoms): 124 to 503 s each on 8 vCPUs (AMD EPYC, AMD EPYC 9755, Intel Xeon).", "r²SCAN+rVV10 points that relax a cluster (first steps chosen on PET-OMat-S v1.0.0, corrected to them), in the DFT code (132 atoms): 1,864 s on 8 vCPUs (AMD EPYC).", "r²SCAN+rVV10 points that relax a cluster, with the search for lower states (first steps chosen on PET-OMat-S v1.0.0, corrected to them), in the DFT code (132 atoms): 6,398 s on 16 vCPUs (Intel Xeon).", "r²SCAN+rVV10 points that relax a cluster, with the search for lower states, in the DFT code, 2 runs (132 atoms): 795 to 1,660 s each on 16 vCPUs (AMD EPYC, AMD EPYC 9755).", "PBEsol points that relax a cluster, with the search for lower states (first steps chosen on PET-OMat-S v1.0.0, corrected to them), in the DFT code (132 atoms): 1,058 s on 16 vCPUs (Intel Xeon).", "rev-vdW-DF2 points that relax a cluster, with the search for lower states (first steps chosen on PET-OMat-S v1.0.0, corrected to them), in the DFT code (132 atoms): 622 s on 16 vCPUs (AMD EPYC).", "HSE06+D3(BJ) single point of a cluster on its slab, with the search for lower states, in the DFT code (132 atoms): 118 s on one H100.", "r²SCAN+rVV10 single points of a cluster lifted off its slab, with the search for lower states, in the DFT code (6 atoms): 228 s on 8 vCPUs (Intel Xeon)."]}